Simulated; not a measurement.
{"formula": "ThNb3O9", "space_group": "P2_1/m", "property": "magnetic ground state among collinear orders", "method": {"name": "r²SCAN", "program": "dft", "known_error": "On oxides and halides that come out as metals without a U in our tests, it told rightly whether a magnet has a net moment or is an antiferromagnet in 25 of 44, and gave moments to 32 of 38 that have no magnetic order. Its competing phases and elements may have used any of our builds. Put on one zero, their energies agreed within 0.13 meV per atom in nine of ten, but about one magnetic run in fifty ended in another state."}, "notes": ["The moments are spins alone, and a site's is that within a sphere whose radius is about 0.4 of its atom's shortest bond. That holds only a third to three quarters of a 4d or 5d ion's spin.", "A label such as Nb1 counts that element's sites, in the structure's order.", "The values with spin–orbit coupling rest on a further run, with no atom moved and the spins started along c. All the others leave it out.", "The polarisation is averaged over about 0.1 eV.", "Without a U, r²SCAN can turn an insulating oxide or halide with moments into a metal.", "r²SCAN can give a metal moments that are too large, or that the real one lacks, and can choose the wrong order."], "caution": "Some of these results are doubtful; see the notes after them.", "values": {"magnetic_order": "ferromagnetic", "kind_of_order_is_decided_in_this_method": false, "net_moment_μB_per_formula_unit": 1.0, "magnetisation_T": 0.069, "site_moments_μB": {"Nb1": 0.32, "Nb2": 0.07}, "spin_polarisation_at_fermi_level_percent": 99, "whole_band_gap_of_the_insulating_spin_eV": 3.7, "with_spin_orbit": {"sizes_of_spin_moments_μB": {"Nb": {"from": 0.07, "to": 0.32}}, "net_spin_moment_μB_per_formula_unit": 1.0}, "without_it_on_the_same_k_points": {"sizes_of_spin_moments_μB": {"Nb": {"from": 0.07, "to": 0.32}}, "net_spin_moment_μB_per_formula_unit": 1.0}, "list_of_orders": [{"order": "parallel spins", "energy_meV_per_magnetic_atom": 0}, {"order": "spins opposed in none of the Nb1–Nb1 pairs at 3.78 Å, none at 5.37 Å and all at 8.39 Å", "energy_meV_per_magnetic_atom": 1.2}, {"order": "spins opposed in all of the Nb1–Nb1 pairs at 3.78 Å, none at 5.37 Å and none at 8.39 Å", "energy_meV_per_magnetic_atom": 2.7}, {"order": "spins opposed in all of the Nb1–Nb1 pairs at 3.78 Å, all at 5.37 Å and none at 8.39 Å", "energy_meV_per_magnetic_atom": 6.2}]}, "structure": {"cell": {"a": 5.372, "b": 7.553, "c": 8.388, "beta": 91.73}, "sites": [["Th", "2e", 0.0317, 0.25, 0.4328], ["Nb", "2a", 0, 0, 0], ["Nb", "4f", 0.4713, 0.0097, 0.7039], ["O", "2e", 0.0868, 0.25, 0.9803], ["O", "2e", 0.3427, 0.25, 0.654], ["O", "2e", 0.4309, 0.25, 0.3176], ["O", "4f", 0.1492, 0.5652, 0.7781], ["O", "4f", 0.2574, 0.5392, 0.4658], ["O", "4f", 0.3248, 0.5493, 0.126]], "relaxed_in": "r²SCAN", "starting_structure": "a guess, made by putting other elements into another crystal's structure, and relaxing or resizing it with learned potentials"}, "ground_state": {"method": "r²SCAN", "program": "dft", "energy_above_hull_meV_per_atom": 32}, "notes_on_the_results": {"notes": ["By their coarse meshes of k-points, the list's energies can be several meV off.", "The magnetic order is undecided, since the lowest states are too close to rank with confidence. One of them has opposed spins and no net moment, and the values are for another. The pairs that O bridges at over 140° are Nb–O–Nb at 3.78 Å (150°).", "This is the lowest state found from 12 collinear starts. The list's distances and energies, per magnetic atom, are from rougher runs with fewer k-points, on the structure relaxed from parallel spins. With the full k-points, and relaxed only where that promised a gain, the best other state lies 0.8 meV per magnetic atom higher. The list leaves out further states, from +8.4 up. The atoms that count as magnetic here are 1/3 of the Nb.", "It is a half-metal, with its gap in the minority spin."]}}